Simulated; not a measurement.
{"property": "binding of a point defect to a dislocation", "host": "Cu", "host_structure": "fcc", "dislocation": "1/2⟨110⟩ edge dislocation", "burgers_vector": "1/2⟨110⟩, 2.52 Å long", "line": "⟨112⟩", "glide_plane": "{111}", "defect": "Ir in place of Cu", "series": ["Substitutes for Cu, and its vacancy, at the 1/2⟨110⟩ edge dislocation in Cu, by defect", "Ir in place of Cu at the dislocations of Cu, by dislocation", "Substitutional Ir at the 1/2⟨110⟩ edge dislocation in fcc elements, by host"], "definition": "The defect's energy in the perfect crystal less that at its best place found at the core, each over the same cell without it, so that a positive value means attraction. The defect is defined by the atoms added and removed, and may take any shape.", "cell": "A periodic cell of 744 atoms, 8.7 Å long along the line, has two straight dislocations of opposite sign. Each lies 22 Å from the nearest other, and the cell was strained to cancel its mean normal stresses across the line, which leaves shear stresses of up to 0.7 GPa. Like dislocations repeat every 39 Å on a glide plane, which makes a split or spread core narrower than a lone one. One dislocation takes the defect.", "method": "Plane-wave PAW DFT in our DFT code, at 0 K, with no vibrations or spin–orbit coupling. Every run has a cutoff of 330 eV (the middle of its fade, and below the program's default for many elements), with our DFT code's larger frozen core for Cu, and Gaussian smearing of 0.25 eV. PBEsol relaxed the structures, at its own lattice. The values in r²SCAN and RPBE are single points on those, scaled to each one's own volume. Each supercell's energy follows our DFT code's search for lower electronic states, magnetic ones included. The reference is a perfect supercell of 288 atoms with the same length along the line. Forces are under 0.02 eV/Å, with the atoms over 10 Å across the line from the defect held, on a 1×1×2 k-mesh that is shifted by a quarter step. Half-shifted meshes of 2×2×7 and 3×3×7 in the two cells, run from the same moments with no new search, change PBEsol's binding by -0.10 eV, which is added to each method's value. They also decide between places within 0.08 eV.", "search": "At the core the learned potential PET-MAD made 47 relaxations, from unlike sites and from random leaps. DFT relaxed 6 structures: the lowest of those and some sites picked for their strain or bonding. The perfect crystal was searched likewise, with 1 in DFT.", "known_errors": "This kind of calculation narrowly missed its check against measurements. r²SCAN gave 9 of 13 bindings within a factor of 1.5 (median error 18%), while H in Al, N in Fe, O in Ta and Ag in Al were 36 to 70% too weak. Differences between like cases had 13 of 16 signs right, but a median error of 53%, where 50% was allowed. That covers only the hosts Al, Fe, Ni, Cu, Ag, Ta and W. In a test with embedded-atom potentials, this cell bound a vacancy 16% more strongly in Al and 26% more strongly in Cu than a cell over twice as wide. In 5 DFT repeats, a line at least half as long again changed the binding by 0.015 eV (3%) on average. In 11 random cases, a search twice as wide and from another seed changed none by over 0.03 eV (3%). On nine bindings in Al, Cu, Mo and W, eight of them in smaller cells, r²SCAN in VASP differed by 0.012 eV (2%) on average, and by at most 0.035 eV (9%). On 27 in Al, Nb and Ta it differed by 0.029 eV (4%) on average, and most for Fe, whose moments differed too: by 0.12 eV (14%) in Ta, and by 0.23 eV in Nb, where our DFT code found no binding. In 58 tests of r²SCAN, PBEsol and RPBE on small cells, these settings gave forces within 0.5% of those at 600 eV with the default cores.", "binding_energy_eV": {"PBEsol": 0.07, "r²SCAN": 0.07, "RPBE": -0.01}, "agreement": "At least one is within 0.03 eV of zero, so the sign is unsure. They span 0.08 eV, or 160% of their mean size.", "by_place": {"about": "PBEsol's binding at each unlike place that it relaxed, on the relaxations' mesh, plus the finer meshes' change of the best place's binding. So the other rows can be 0.1 eV off.", "columns": ["x from the core's middle (Å)", "y", "the clean site's volume (% over the crystal's)", "nearest atoms", "binding (eV)"], "rows": [[4.1, 1.3, 5.9, "13 Cu at 2.49–2.94 Å", 0.07], [-4.0, 1.3, 5.8, "13 Cu at 2.50–2.97 Å", 0.06], [2.8, 1.3, 5.2, "13 Cu at 2.50–3.10 Å", 0.05], [15.9, -0.4, 0.0, "12 Cu at 2.55–2.56 Å", -0.01, "between the dislocations"], [-4.8, -2.9, -2.6, "12 Cu at 2.49–2.57 Å", -0.13], [4.8, -0.8, -2.5, "12 Cu at 2.46–3.07 Å", -0.2]]}, "structures_in_PBEsol": {"about": "Of the main states. Atoms are given in Å from the guest, with z along the line, and at the core y normal to {111}. The crystal's nearest neighbours are 2.52 Å apart. A Löwdin charge depends on its basis, and suits only a comparison of the two places.", "clean_core": {"atoms_unlike_the_crystal's_by_common_neighbour_analysis_in_4.36_ang_of_line": {"bcc": 2, "hcp": 10, "other": 8}}, "at_the_core": {"ang_from_the_core's_middle": 4.3, "side": "away from the extra half-plane (stretched)", "clean_site's_Voronoi_volume_percent_over_the_crystal's": 5.9, "nearest_atoms": "13 Cu at 2.49–2.94 Å", "ang_off_its_site": 0.02, "host_atoms_that_moved_over_0.3_bonds": 0, "Lowdin_charge_e": -0.46, "moment_added_to_the_cell_muB": 0.0, "atoms": ["Ir 0.00 0.00 0.00", "Cu -0.49 -2.15 -1.16", "Cu 0.73 -2.13 1.14", "Cu 1.30 2.10 0.60", "Cu -1.39 2.05 0.63", "Cu 1.38 0.04 2.15", "Cu -1.37 0.00 -2.18", "Cu -0.04 2.05 -1.58", "Cu -1.38 0.02 2.23", "Cu 1.37 0.06 -2.25", "Cu 2.70 0.11 -0.08", "Cu -2.70 0.02 0.05", "Cu -1.65 -2.07 0.97", "Cu 1.90 -2.02 -1.00", "Cu -0.04 2.03 2.79", "Cu -2.71 2.02 -1.56", "Cu 2.61 2.13 -1.61", "Cu -2.87 -2.06 -1.26"]}, "in_the_perfect_crystal": {"nearest_atoms": "12 Cu at 2.55 Å", "ang_off_its_site": 0.0, "host_atoms_that_moved_over_0.3_bonds": 0, "Lowdin_charge_e": -0.47, "moment_added_to_the_cell_muB": 0.0, "atoms": ["Ir 0.00 0.00 0.00", "Cu -1.28 0.00 -2.21", "Cu 0.00 2.08 -1.47", "Cu 1.28 0.00 -2.21", "Cu -1.28 0.00 2.21", "Cu 1.28 0.00 2.21", "Cu 0.00 -2.08 1.47", "Cu -1.28 2.09 0.73", "Cu 1.28 2.08 0.73", "Cu 1.28 -2.09 -0.73", "Cu -1.28 -2.09 -0.73", "Cu -2.55 0.00 0.00", "Cu 2.55 0.00 0.00", "Cu 0.00 -2.07 -2.91", "Cu 0.00 2.06 2.91", "Cu 2.53 2.06 -1.46", "Cu -2.53 -2.06 1.46", "Cu -2.53 2.06 -1.46", "Cu 2.53 -2.06 1.46"]}}, "run_times": ["PBEsol relaxation of the host alone in the dipole's cell, with a search for lower electronic states, in our DFT code (744 atoms): 177 s on one H200.", "a search of a defect's sites and shapes, with the learned potential PET-MAD, 2 runs (288 to 744 atoms): 177 to 339 s each on 16 vCPUs (AMD EPYC).", "PBEsol relaxation of the defect in the dipole's cell, with a search for lower electronic states, in our DFT code, 5 runs (744 atoms): 177 to 198 s each on one H100.", "PBEsol relaxation of the defect in the dipole's cell, with a search for lower electronic states, in our DFT code (744 atoms): 175 s on one H200.", "PBEsol single point of the host alone in the dipole's cell, on a finer mesh, in our DFT code (744 atoms): 81 s on one H200.", "PBEsol single point of the defect in the dipole's cell, on a finer mesh, in our DFT code (744 atoms): 102 s on one H200.", "PBEsol single point of the defect in the dipole's cell, on a finer mesh, in our DFT code, 2 runs (744 atoms): 124 to 136 s each on one H100.", "r²SCAN single point of the defect in the dipole's cell, with a search for lower electronic states, in our DFT code (744 atoms): 288 s on one H200.", "r²SCAN single point of the host alone in the dipole's cell, with a search for lower electronic states, in our DFT code (744 atoms): 252 s on one H200.", "RPBE single point of the defect in the dipole's cell, with a search for lower electronic states, in our DFT code (744 atoms): 192 s on one H100.", "RPBE single point of the host alone in the dipole's cell, with a search for lower electronic states, in our DFT code (744 atoms): 149 s on one H200.", "PBEsol relaxation of the host alone in the perfect supercell, with a search for lower electronic states, in our DFT code (288 atoms): 675 s on 16 vCPUs (AMD EPYC).", "PBEsol relaxation of the defect in the perfect supercell, with a search for lower electronic states, in our DFT code (288 atoms): 1,326 s on 16 vCPUs (AMD EPYC).", "PBEsol single point of the host alone in the perfect supercell, on a finer mesh, in our DFT code (288 atoms): 26 s on one H200.", "PBEsol single point of the defect in the perfect supercell, on a finer mesh, in our DFT code (288 atoms): 30 s on one H100.", "r²SCAN single point of the defect in the perfect supercell, with a search for lower electronic states, in our DFT code (288 atoms): 1,738 s on 16 vCPUs (AMD EPYC).", "r²SCAN single point of the host alone in the perfect supercell, with a search for lower electronic states, in our DFT code (288 atoms): 1,146 s on 16 vCPUs (AMD EPYC).", "RPBE single point of the defect in the perfect supercell, with a search for lower electronic states, in our DFT code (288 atoms): 1,430 s on 16 vCPUs (AMD EPYC).", "RPBE single point of the host alone in the perfect supercell, with a search for lower electronic states, in our DFT code (288 atoms): 707 s on 16 vCPUs (AMD EPYC)."]}